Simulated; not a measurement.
{"property": "cleavage with guests", "host": "MoSi2", "host_structure": "C11b", "plane": "(0 0 1)", "guest": "S on Si sites", "coverage": "2.44 per nm², which is 1 in 4 of the plane's own cells", "series": ["The cleavage of C11b MoSi2 on (0 0 1), with guests on Si sites, 1 in 4 cells", "The cleavage of C11b MoSi2 on (0 0 1), with S on Si sites"], "definition": "The guests lie in an ordered sheet at the cut. The work of separation is the energy to part the crystal at a cut, per unit area, and so is the sum of the two new faces' energies. The rigid one moves the two sides apart with no atom relaxed, and the traction is its slope with the opening. The relaxed work's change for each guest is the guest's energy on the new face less that in the crystal, which is the segregation energy in Rice and Wang's theory of embrittlement. A negative one weakens the crystal. The number of guests is fixed, as in a fast fracture, and every cell is neutral. The relaxed work takes them from their lowest form in the crystal to their lowest on a face, and the rigid one parts the crystal as it has relaxed around them. The rigid values are those of one cut. The cut one layer further along, or one that leaves the guests on the other half, can be weaker. Other defects of the same atoms in the crystal, such as an interstitial guest beside a vacancy, weren't searched, and may be lower. The z axis is the plane's normal, so a slab's upper face is (0 0 1).", "method": "r²SCAN in VASP 6.6.1 (a patched build), on 36 sites that are 11.7 Å thick, in a cell of 6.40 × 6.40 Å, with about 12.5 Å of vacuum once they're apart. The learned potential PET-MAD ranked the plane's cuts, of which r²SCAN's lowest was taken, and searched the clean faces for a reconstruction in this cell. It then relaxed the guest from the faces' outermost Si sites, and from each sort of Si site in the crystal, in 22 relaxations. r²SCAN relaxed the lowest forms, and every value and structure here is DFT's. In the crystal the plane's lattice and the cell's lean were held, and its height relaxed on the coarser mesh, so the traction at no opening isn't quite zero. The guest was given no moment of its own in its relaxations. In the guest's relaxations, the host's own atoms were given moments only on a face whose clean form has some. Proposed forms in which a layer peels off were left out, since in a metastable crystal they begin another phase. So were clean faces on which the search's heat or hard shakes had put an atom on another element's site, or sunk one metal below another, which takes diffusion. The slab's middle, with 12 of its atoms, was held as in the crystal. The rest was relaxed on 16 k-points, and the energy is on 49 k-points, with Methfessel–Paxton smearing of 0.2 eV and, where its faces differ, a dipole correction. A relaxation had that only if the slab has a gap and its two vacuum levels differ by over 1 eV. The closed cell has the same points in the plane, and its cut was opened by lengthening its third vector, with fewer points along that as it opens, which can move the curve's tail by up to 3% of the work. All values are from plane waves to 600 eV and the PAW datasets Mo_sv_GW, Si and S_h. Stresses were corrected for the basis's Pulay stress. Moments, parallel on each face, were tried on any d elements among the atoms that lose bonds. A magnetic state is given if it's over 4 meV lower, so where moments are just setting in, a traction can be too high by a few per cent of the peak. PBEsol, RPBE and r²SCAN+rVV10 repeated the key energies, and the traction at r²SCAN's peak, as single points on its structures, strained to their own lattices, but for r²SCAN+rVV10, which is on r²SCAN's. The other functionals had the starting moments of r²SCAN's magnetic states, and tried no others. Bader's charges are from critic2. Neighbours are listed out to 3.14 Å, or to 1.22 times the nearest one's distance if that is more, and gaps are those on the k-mesh. There is no spin–orbit coupling, zero-point motion or temperature.", "known_errors": "Values of this sort haven't been checked against measurements. In a few tests, a finer k-mesh, a thicker slab or single points in a second code, our DFT code, moved a guest's change in the relaxed work by about 0.01 eV, or under 1% of its cell's work. A harder search of 9 random cases moved none by over 0.01 eV. Those forms are included, but a face, or a guest on a site, may have a lower one too. The changes in the rigid work and the traction depend far more on the guest's form, and on how it lies to the cut: with N in AlN, two equally low forms give the first as 0.0 and −1.0 eV. ", "change_in_the_relaxed_work_eV_per_guest": {"r2SCAN": -2.47, "PBEsol": -2.26, "RPBE": -2.33, "r2SCAN+rVV10": -2.44}, "agreement_on_that_change": "The methods agree on the sign. They span 0.21 eV, or 9% of their mean size.", "change_in_the_relaxed_work_percent": {"r2SCAN": -19.6, "PBEsol": -16.8, "RPBE": -20.5, "r2SCAN+rVV10": -17.4}, "change_in_the_rigid_work_eV_per_guest": {"r2SCAN": -2.48, "PBEsol": -2.25, "RPBE": -2.31, "r2SCAN+rVV10": -2.45}, "change_in_the_peak_traction_percent": {"r2SCAN": -14.9, "PBEsol": -12.9, "RPBE": -15.0, "r2SCAN+rVV10": -14.3}, "agreement_on_the_traction's_change": "The methods agree on the sign. They span 2.1 percentage points, or 15% of their mean size.", "relaxed_work_of_separation_J_per_m2": {"with_guests": {"r2SCAN": 3.96, "PBEsol": 4.39, "RPBE": 3.45, "r2SCAN+rVV10": 4.52}, "clean": {"r2SCAN": 4.93, "PBEsol": 5.27, "RPBE": 4.35, "r2SCAN+rVV10": 5.48}}, "peak_traction_GPa": {"with_guests": {"r2SCAN": 30.1, "PBEsol": 31.2, "RPBE": 27.4, "r2SCAN+rVV10": 31.1}, "clean": {"r2SCAN": 35.4, "PBEsol": 35.8, "RPBE": 32.2, "r2SCAN+rVV10": 36.3}}, "cut": {"bonds_broken_in_the_cell": "8 Mo–Si of 2.62 Å, 16 Si–Si of 2.63 Å", "outermost_atoms": "4 Si on both faces", "gap_between_its_atomic_planes_ang": 1.33}, "perfect_crystal_r2SCAN": {"space_group": "I4/mmm (139)", "conventional_cell_to_which_the_indices_refer": {"a_ang": 3.202, "c_ang": 7.817}, "atoms": [{"element": "Si", "neighbours_ang": "1 Si at 2.575, 4 Mo at 2.605, 1 Mo at 2.621, 4 Si at 2.628", "bader_charge_e": -0.05}, {"element": "Mo", "neighbours_ang": "8 Si at 2.605, 2 Si at 2.621", "bader_charge_e": 0.09}]}, "guest_in_the_crystal_r2SCAN": {"distance_from_the_cut's_middle_ang": 0.7, "neighbours_ang": "4 Mo at 2.576, 1 Mo at 2.607, 1 Si at 2.647, 4 Si at 2.696", "bader_charge_e": -0.86, "expansion_along_the_normal_ang": 0.01, "starts_on_the_coarser_mesh": [{"start": "one of the search's", "ended": "as the one given"}], "structure": {"cell_ang": [[6.404, 0.0, 0.0], [0.0, 6.404, 0.0], [-1.601, -1.601, 11.74]], "atoms_ang": ["Si 0.040 0.040 0.691", "Mo 1.601 -1.601 1.956", "Si -0.011 -0.011 3.256", "Si 1.600 -1.600 4.580", "Mo 3.203 -3.201 5.859", "Si 1.596 -1.596 7.158", "Si 3.202 -3.202 8.411", "Mo 4.790 -4.788 9.795", "Si 0.040 3.163 0.691", "Mo 1.602 1.602 1.970", "Si -0.012 3.213 3.254", "Si 1.600 1.600 4.580", "Mo 3.203 -0.002 5.871", "Si 1.596 1.596 7.158", "Si 3.201 0.001 8.483", "Mo 4.789 -1.615 9.794", "Si 3.202 -0.001 11.084", "Si 3.163 0.040 0.691", "Mo 4.804 -1.600 1.925", "Si 3.213 -0.012 3.254", "Si 4.804 -1.600 4.572", "Mo 6.402 -3.201 5.871", "Si 4.808 -1.596 7.158", "Si 6.405 -3.203 8.483", "Mo 8.017 -4.791 9.797", "Si 6.403 -3.202 11.084", "Si 3.163 3.163 0.690", "Mo 4.803 1.601 1.956", "Si 3.213 3.213 3.250", "Si 4.804 1.600 4.580", "Mo 6.403 -0.001 5.868", "Si 4.808 1.596 7.158", "Si 6.403 -0.001 8.490", "Mo 8.020 -1.614 9.795", "Si 6.404 0.000 11.056", "S 3.201 -3.203 11.058"]}}, "guest_on_a_face_r2SCAN": {"face": "upper", "height_over_the_host's_outermost_atom_ang": 0.02, "neighbours_ang": "4 Mo at 2.553, 1 Si at 2.620", "bader_charge_e": -0.76, "work_function_eV": {"upper_face": 4.63, "lower_face": 4.59}, "starts_on_the_coarser_mesh": [{"start": "one of the search's", "ended": "as the one given"}], "structure": {"cell_ang": [[6.404, 0.0, 0.0], [0.0, 6.404, 0.0], [0.0, 0.0, 22.9]], "atoms_ang": ["Si 0.001 -0.001 6.355", "Mo 1.602 -1.602 7.576", "Si 0.001 -0.001 8.845", "Si 1.602 -1.602 10.159", "Mo 3.203 -3.203 11.446", "Si 1.602 -1.602 12.734", "Si 3.203 -3.203 13.990", "Mo 4.768 -4.768 15.338", "Si 0.001 3.202 6.357", "Mo 1.602 1.601 7.576", "Si 0.001 3.202 8.845", "Si 1.602 1.601 10.159", "Mo 3.203 -0.001 11.446", "Si 1.602 1.601 12.734", "Si 3.203 -0.001 14.055", "Mo 4.768 -1.637 15.338", "Si 3.203 -0.001 16.591", "Si 3.203 -0.001 6.357", "Mo 4.804 -1.602 7.576", "Si 3.203 -0.001 8.845", "Si 4.804 -1.602 10.159", "Mo 6.405 -3.203 11.446", "Si 4.804 -1.602 12.734", "Si 6.405 -3.203 14.055", "Mo 8.042 -4.768 15.338", "Si 6.405 -3.203 16.591", "Si 3.203 3.202 6.356", "Mo 4.804 1.601 7.576", "Si 3.203 3.202 8.843", "Si 4.804 1.601 10.159", "Mo 6.405 -0.001 11.446", "Si 4.804 1.601 12.734", "Si 6.405 -0.001 14.029", "Mo 8.042 -1.637 15.338", "Si 6.405 -0.001 16.481", "S 3.203 -3.203 16.611"]}}, "clean_slab_r2SCAN": {"work_function_eV": 4.6, "largest_move_from_the_crystal's_sites_ang": 0.11}, "rigid_opening_with_guests_r2SCAN": {"columns": ["opening_ang", "energy_J_per_m2", "traction_GPa"], "rows": ["0 | 0.0 | -0.03", "0.25 | 0.353 | 24.0", "0.45 | 0.903 | 29.7", "0.52 | 1.113 | 30.1", "0.65 | 1.5 | 29.1", "0.9 | 2.172 | 24.2", "1.4 | 3.133 | 14.3", "2.2 | 3.761 | 4.05", "apart | 4.07 | –"]}, "rigid_opening_clean_r2SCAN": {"columns": ["opening_ang", "energy_J_per_m2", "traction_GPa"], "rows": ["0 | 0.0 | 0.0", "0.25 | 0.401 | 27.4", "0.45 | 1.034 | 34.5", "0.58 | 1.489 | 35.4", "0.65 | 1.736 | 35.1", "0.9 | 2.577 | 31.8", "1.4 | 3.857 | 18.7", "2.2 | 4.687 | 5.09", "apart | 5.039 | –"]}, "run_times": ["r²SCAN relaxation of the crystal, in VASP (3 atoms): 440 s on 16 vCPUs (AMD EPYC).", "a search of cuts and their faces on the learned potential PET-MAD (9 atoms): 59 s on 16 vCPUs (Intel Xeon).", "r²SCAN relaxation of a slab, in VASP (9 atoms): 159 s on 16 vCPUs (Intel Xeon).", "r²SCAN trial of moments, in VASP (9 atoms): 284 s on 16 vCPUs (AMD EPYC).", "r²SCAN relaxation of a slab, from a shake, in VASP (9 atoms): 330 s on 16 vCPUs (AMD EPYC).", "a search of faces in a wider cell on the learned potential PET-MAD (36 atoms): 459 s on 16 vCPUs (AMD EPYC).", "r²SCAN relaxation of a slab, in VASP, 2 runs (36 atoms): 299 to 802 s each on 32 vCPUs (AMD EPYC).", "r²SCAN trial of moments, in VASP (36 atoms): 1,728 s on 32 vCPUs (AMD EPYC).", "r²SCAN relaxation of a slab, from a shake, in VASP (36 atoms): 1,895 s on 32 vCPUs (AMD EPYC).", "a search of a guest's sites on the learned potential PET-MAD (36 atoms): 66 s on 16 vCPUs (Intel Xeon).", "r²SCAN single point of the closed cell, in VASP, 3 runs (36 atoms): 225 to 570 s each on 32 vCPUs (AMD EPYC, Intel Xeon).", "r²SCAN single point of a slab, in VASP, 4 runs (36 atoms): 482 to 2,821 s each on 32 vCPUs (AMD EPYC, Intel Xeon).", "r²SCAN single point of a partly opened cut, in VASP, 14 runs (36 atoms): 525 to 978 s each on 32 vCPUs (AMD EPYC, Intel Xeon).", "PBEsol relaxation of the crystal, in VASP (3 atoms): 74 s on 16 vCPUs (AMD EPYC).", "PBEsol single point of the closed cell, in VASP, 2 runs (36 atoms): 348 to 409 s each on 32 vCPUs (AMD EPYC).", "PBEsol single point of a slab, in VASP, 4 runs (36 atoms): 260 to 406 s each on 32 vCPUs (AMD EPYC).", "PBEsol single point of a partly opened cut, in VASP, 2 runs (36 atoms): 374 to 402 s each on 32 vCPUs (AMD EPYC).", "RPBE relaxation of the crystal, in VASP (3 atoms): 117 s on 16 vCPUs (AMD EPYC).", "RPBE single point of the closed cell, in VASP, 2 runs (36 atoms): 337 to 465 s each on 32 vCPUs (AMD EPYC).", "RPBE single point of a slab, in VASP, 4 runs (36 atoms): 305 to 747 s each on 32 vCPUs (AMD EPYC).", "RPBE single point of a partly opened cut, in VASP, 2 runs (36 atoms): 376 to 538 s each on 32 vCPUs (AMD EPYC, Intel Xeon).", "r²SCAN+rVV10 single point of the closed cell, in VASP, 2 runs (36 atoms): 371 to 384 s each on 32 vCPUs (AMD EPYC).", "r²SCAN+rVV10 single point of a slab, in VASP, 4 runs (36 atoms): 496 to 828 s each on 32 vCPUs (AMD EPYC, Intel Xeon).", "r²SCAN+rVV10 single point of a partly opened cut, in VASP, 2 runs (36 atoms): 545 to 942 s each on 32 vCPUs (AMD EPYC, Intel Xeon).", "r²SCAN relaxation of the crystal with its guest, in VASP (36 atoms): 651 s on 32 vCPUs (AMD EPYC)."]}